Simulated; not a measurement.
{"property": "local vibrational modes of a defect", "host": "β-Ga₂O₃", "formula": "Ga2O3", "defect": "N on a site of O paired with Zn on a site of Ga", "symbol": "N_O–Zn_Ga", "charge": "+2", "space_group_of_the_host": "C2/m", "series": ["Local modes of N on a site of O paired with another defect, in β-Ga₂O₃", "Local modes of N_O–Zn_Ga in β-Ga₂O₃, by charge", "Local modes of N_O–Zn_Ga(+2) across hosts"], "method": "Every value is calculated by DFT, and not measured, in the plane-wave PAW program VASP 6.6.1, and is in the meta-GGA r²SCAN unless it's under another method's name. The cell has 80 sites, on the lattice of r²SCAN in our DFT code, with one mean-value k-point, a cutoff of 500 eV and the PAW files Ga_d_GW, N_GW_new, O_GW_new and Zn_GW. Its charge has a uniform background, and its forces no correction for that. Each run began with a rough one in PBEsol, from neutral atoms, whose mismatch in charge can set off a BRMIX warning there. The form and spin that it starts from were the lowest at this charge in HSE06, in a search of many sites, shapes and spins in our DFT code, on an earlier build, in which this charge is stable for some Fermi levels. That leaves out states whose carrier spreads into the host's bands. Such a search misses a lower form in about 4% of cases. r²SCAN relaxed that start, and moved the light atom (N#1) by ±0.02 Å along three axes. The other force constants began as the perfect supercell's in r²SCAN, with guessed springs for new bonds. Those that a local mode needs were then calculated, by further moves along it, until at least 95% of it lay along calculated moves. That analysis is by our own code. To compare methods, the screened hybrid HSE06 and the GGAs PBEsol and RPBE were each set to relax the defect in that cell, and to move it there along the highest of those modes, up to three (only the highest of a degenerate set), allowing for a small change in their shape. All keep that one lattice. Each method's own would change its values. There is no dispersion term, spin–orbit coupling, temperature or zero-point expansion of the lattice.", "lab_check": "For modes of heavier atoms, r²SCAN passed a check against 45 measured lines in semiconductors, with none in an oxide. It found no mode for one. Its harmonic values of the rest were 2.0% off on average and 9% at worst, and its changes between defects in one host were 8% off, with the right sign in 269 of the 270 that were over 3%. HSE06 was about 2% off, and PBEsol and RPBE 3 to 4% too low. Over both H and heavier atoms, 45 isotope shifts were 4.6% off. Most of the measured lines were read in abstracts, reviews and tables, and no mode in a gap of the host's bands was among them.", "known_error": "In 95 defects in oxides, nitrides and other crystals with wide gaps, a cell of about twice this size changed local modes by 0.5% on average and 2.6% at most, but for one that relaxed otherwise. A 2×2×2 k-mesh changed those of about 120 defects by 0.2% on average and 3% at most. Harder PAW files at 950 eV changed 115 defects' modes by 0.5% on average and 7% at most. Moving every atom changed three defects' by at most 0.2%. A mode near a band's edge can count as local in one cell and not in another, and one can be missed if it's weakly localised, above all in a gap, or if it lies mostly on a displaced neighbour. Under 1,000 cm⁻¹ HSE06's values, which come from its forces, are now and then rough. ", "definitions": "A local mode here lies outside the perfect crystal's phonon bands (over 1% above their top, or in a gap and 2.5% clear of them), and has at least 30% of its kinetic energy on the light atoms and their neighbours. The defect's other atoms may have modes of their own, which are given apart, and only where they were calculated and lie over 2% above the bands. The point group is that of the atoms within about 3 Å of the defect, to 0.05 Å. Modes that it makes degenerate are given as one, at their mean, since the cell's shape and its k-points can split them, and can lower the point group too. Wavenumbers are harmonic unless they're called anharmonic, and are for each element's commonest isotope. Whether a mode shows in infrared absorption or Raman scattering isn't calculated. A light atom's force constants and own wavenumbers are with every other atom held, along its three principal axes, and aren't lines of a spectrum. Its quartiles are those of the wavenumbers among which its kinetic energy along that axis is shared once all atoms move. Inside the host's bands these are rough, since they rest mostly on the perfect crystal's force constants, and are no sharp lines. A small v is a vacancy.", "structure_in_r²SCAN": {"shape": "One N lies between the sites, with 1 O at 1.28 Å and 1 Zn at 2.15 Å. One Zn lies 0.32 Å from a 4-fold site of Ga, with 3 O at 1.85 to 1.90 Å and 1 N at 2.15 Å. A 3-fold site of O is empty, 1.04 Å from the N and 2.16 Å from the Zn. Those two atoms are 2.15 Å apart. Of the host's other atoms, these have drawn apart: O–Ga from 1.94 to 2.92 Å.", "point_group": "C1", "atoms_Å": {"N#1": "0.000 0.000 0.000", "O#2": "1.120 0.527 -0.307", "Zn#3": "-1.298 -0.553 -1.616"}, "largest_force_left_eV/Å": 0.01}, "electrons_in_r²SCAN": {"net_spin_μB": 2, "moments_in_the_atoms'_spheres_μB": {"N#1": 0.99, "O#2": 0.35, "Zn#3": 0.05}, "least_gap_within_one_spin_at_the_k_point_eV": 1.85, "energies_of_other_net_spins_above_it_unrelaxed_eV": {"0 μB, with every electron paired (opposed spins weren't tried, and may lie lower)": 0.68, "4 μB": 3.76}}, "top_of_the_host's_phonon_bands_in_r²SCAN": "809 cm⁻¹, from the force constants of a perfect cell of 170 sites. Those lack the long-range field of the longest longitudinal optical waves, which may lie higher, or in a gap. Without that field a gap among the optical bands can also close, and a mode in it then isn't listed.", "local_modes": [{"r²SCAN_wavenumber_cm⁻¹": 1310, "degeneracy": 1, "lies": "62% above the host's phonon bands", "motion": "It mainly stretches O#2–N#1.", "shares_of_its_kinetic_energy": {"N#1": 0.55, "O#2": 0.44}, "moves_for_a_longest_of_1": {"N#1": "-0.89 -0.41 0.23", "O#2": "0.74 0.35 -0.18"}, "changes_of_bonds_with_those_moves": {"N#1–O#2": 1.84, "N#1–Zn#3": -0.47}, "isotopes_in_r²SCAN": [{"change": "¹⁵N in place of ¹⁴N at N#1", "wavenumber_cm⁻¹": 1285, "shift_cm⁻¹": -24.3}, {"change": "¹⁸O in place of ¹⁶O at O#2", "wavenumber_cm⁻¹": 1277, "shift_cm⁻¹": -32.6}], "by_method_cm⁻¹": {"r²SCAN": 1310, "HSE06": 1438, "PBEsol": 1319, "RPBE": 1284}, "methods'_range_as_%_of_their_mean": 11.5}], "light_atoms_in_r²SCAN": [{"atom": "N#1", "neighbours_Å": {"O#2": 1.275, "Zn#3": 2.145}, "angle_between_them_°": 117, "principal_axes": [{"axis": "-0.89 -0.41 0.21", "force_constant_eV/Å²": 49.9, "own_wavenumber_cm⁻¹": 984, "quartiles_cm⁻¹": [150, 1310, 1310]}, {"axis": "0.07 0.34 0.94", "force_constant_eV/Å²": 7.55, "own_wavenumber_cm⁻¹": 383, "quartiles_cm⁻¹": [340, 380, 420]}, {"axis": "-0.45 0.85 -0.27", "force_constant_eV/Å²": 3.27, "own_wavenumber_cm⁻¹": 252, "quartiles_cm⁻¹": [240, 250, 250]}]}], "bonds_by_method_Å": {"N#1–O#2": {"r²SCAN": 1.275, "HSE06": 1.256, "PBEsol": 1.27, "RPBE": 1.28}}, "host_crystal": {"primitive_cell_Å": ["0.0000 3.0398 0.0000", "-1.3888 0.0000 5.6410", "6.1283 -1.5199 0.0022"], "supercell_matrices": {"80 sites": [[-1, 1, -1], [2, 0, -1], [-3, -1, -1]]}}, "run_times": ["r²SCAN relaxation, force constants and local modes, in VASP, in the small cell (80 atoms): 2,532 s on 16 vCPUs (AMD EPYC).", "HSE06 relaxation and displacements, in VASP, in the small cell (80 atoms): 6,358 s on 32 vCPUs (AMD EPYC).", "PBEsol relaxation and displacements, in VASP, in the small cell (80 atoms): 1,774 s on 16 vCPUs (AMD EPYC).", "RPBE relaxation and displacements, in VASP, in the small cell (80 atoms): 2,493 s on 16 vCPUs (Intel Xeon).", "r²SCAN single point at another spin, in VASP, in the small cell, 2 runs (80 atoms): 187 to 357 s each on 16 vCPUs (AMD EPYC)."]}